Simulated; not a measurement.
{"formula": "Ba2Pd5Si4", "space_group": "Cmce", "property": "plasma frequency and Fermi velocity", "method": {"name": "r²SCAN", "program": "The DFT code and BoltzTraP2 26.3.1", "known_error": "In our tests on 28 metals, its plasma frequencies missed the measured ones by 13% in the median and were mostly too high, most of all in the magnets Fe and FeSn, at 1.7 and 2.6 times the measured."}, "notes": ["BoltzTraP2 interpolated the bands from 225 irreducible k-points. The sums over the Fermi surface are at 300 K, without spin–orbit coupling. The plasma frequency is Drude's, unscreened. All electrons are taken to have one mean free path λ, which isn't calculated. Correlations that make electrons heavier are left out."], "structure": {"cell": {"a": 11.027, "b": 13.892, "c": 5.76}, "sites": [["Ba", "8f", 0, 0.1444, 0.4636], ["Pd", "4a", 0, 0, 0], ["Pd", "8e", 0.25, 0.0251, 0.25], ["Pd", "8e", 0.25, 0.2283, 0.25], ["Si", "16g", 0.1765, 0.1226, 0.9364]], "relaxed_in": "r²SCAN", "starting_structure": "a guess, made by putting other elements into another crystal's structure, and relaxing or resizing it with learned potentials"}, "values": {"plasma_frequency_eV": 2.81, "rms_fermi_velocity_1e5_m_per_s": 4.05, "resistivity_times_mean_free_path_1e-16_ohm_m2": 27.7, "lowest_plasma_frequency_eV": 2.36, "highest_plasma_frequency_eV": 3.32, "resistivity_times_mean_free_path_along_best_axis_1e-16_ohm_m2": 20.0, "resistivity_times_mean_free_path_along_worst_axis_1e-16_ohm_m2": 38.6}, "ground_state": {"method": "r²SCAN", "program": "dft", "energy_above_hull_meV_per_atom": 0, "magnetic_order": "none"}, "notes_on_the_results": {"notes": ["The plasma frequency is 3.32 eV along c, 2.65 along a and 2.36 along b, with a root mean square of 2.81. On their own k-mesh, these sums have 0.37 states per eV and atom at the Fermi level.", "The resistivity times λ is 20.0 × 10⁻¹⁶ Ω m² along c, 31.1 along a and 38.6 along b, with a harmonic mean of 27.7."]}, "run_times": {"this_property": ["r²SCAN single point with band energies, 5 runs (22 atoms, 120 k-points): from 17 s (bands at 90 k-points) to 3.1 min (bands at 320 k-points) on 16 vCPUs, summing to 7.2 min.", "BoltzTraP2, band interpolation and Boltzmann transport, 3 runs (22 atoms, 7 bands): from 2 s (42 irreducible k-points) to 2 s (225 irreducible k-points) on 4 vCPUs (AMD EPYC), summing to 6 s.", "Together these used 1.9 vCPU-hours."]}}